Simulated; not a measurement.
{"series": "Rh clusters on bare rutile TiO₂(110)", "what_changes": "the number of atoms", "about": "These values are gathered from the members' own records, and the series may have further members that aren't given here. A pair of members is compared in the methods that have both. The methods disagree on it if two put it in opposite orders, each by more than any stated margin, and it's otherwise too close to tell if one is within that margin. Signs are counted likewise. A percentage is null where the mean size is within the margin. Agreement between methods doesn't show that they're right.", "quantities": [{"quantity": "binding of the last atom, against a lone adatom, in eV", "methods_and_checks": ["Slab DFT in our DFT code, on the lowest flat and heaped clusters that a search with learned potentials and DFT found. Each semilocal method relaxed those, and any hybrid's or VASP's values are single points. A positive binding is a gain. One that breaks or much stretches a bond of the slab counts as reacted, and is used only where no other was found, or where most clusters react. A cluster is heaped if an atom sits on top of others, or stands over 1.2 Å above one and clearly further from the slab, so an upright one counts. Any other is called flat, and can be tilted, puckered or even three-dimensional. Either may be a saddle. This method missed our own marks against measurements. In r²SCAN+rVV10, dimers' binding on metals had a median error of 47% (0.09 eV; always guessing the measured median gives 34%), too strong in 6 of 14, with the right sign in 10 of 11 changes over 0.1 eV. Lone atoms' binding, nearly all on metals, had a median error of 26% (0.53 eV; always guessing the measured median gives 15%), too strong in 21 of 26, with the right sign in 48 of 62 changes over 0.1 eV. Whether the flat cluster of six is the lower gave the observed wetting in 50 of 59 pairs, and wrongly said 'wets' in 9 and 'does not wet' in 0, while guessing that metals alone are wetted gets 50. No nitride, silica or passivated face was among these. The search can miss a form's lowest cluster, and the slab, its mesh or a sheet's cell can be too small. A search of twice the effort from another seed, on 25 random pairs whose surface mostly stays intact, ended over 0.1 eV lower for 8 of 129 structures and as much higher for 1 (by at most 1.2 eV, or 11% of that one's binding against free atoms). It found 6 forms that the first hadn't, and missed 3. With a denser mesh (and a metal one layer thicker) or a wider sheet, the binding per atom of 12 clusters of four against free atoms moved by at most 0.09 eV (2%). Heaped less flat moved by at most 0.11 eV (10% of its mean size), but for one case whose new search missed the lowest heap, by 2.0 eV."], "members": [{"member": "2 atoms", "r²SCAN+rVV10": 1.27, "PBEsol": 1.65, "rev-vdW-DF2": 1.41, "HSE06+D3(BJ)": 1.03}, {"member": "3 atoms", "r²SCAN+rVV10": 1.2, "PBEsol": 0.98, "rev-vdW-DF2": 1.11}, {"member": "4 atoms", "r²SCAN+rVV10": 1.66, "PBEsol": 2.07, "rev-vdW-DF2": 1.94}, {"member": "5 atoms", "note": "Its own record lists doubts.", "r²SCAN+rVV10": 1.8, "PBEsol": 2.24, "rev-vdW-DF2": 2.07}, {"member": "6 atoms", "note": "Its own record lists doubts.", "r²SCAN+rVV10": 1.36, "PBEsol": 1.53, "rev-vdW-DF2": 1.53}], "agreement": {"margin": 0.05, "all methods": {"on_each_member's_sign": {"agree": 5, "disagree": 0}, "on_each_pair's_order": {"agree": 9, "disagree": 1}}, "PBEsol against r²SCAN+rVV10": {"on_each_member's_sign": {"agree": 5, "disagree": 0}, "on_each_pair's_order": {"agree": 9, "disagree": 1}, "mean_difference": 0.236, "mean_absolute_difference_as_percent_of_the_mean_size": 22.2, "mean_absolute_difference_in_changes_between_members_as_percent_of_their_mean_size": 98.1}, "rev-vdW-DF2 against r²SCAN+rVV10": {"on_each_member's_sign": {"agree": 5, "disagree": 0}, "on_each_pair's_order": {"agree": 10, "disagree": 0}, "mean_difference": 0.154, "mean_absolute_difference_as_percent_of_the_mean_size": 13.0, "mean_absolute_difference_in_changes_between_members_as_percent_of_their_mean_size": 54.7}}}, {"quantity": "energy per atom over the bulk metal, in eV", "methods_and_checks": ["Slab DFT in our DFT code, on the lowest flat and heaped clusters that a search with learned potentials and DFT found. Each semilocal method relaxed those, and any hybrid's or VASP's values are single points. A positive binding is a gain. One that breaks or much stretches a bond of the slab counts as reacted, and is used only where no other was found, or where most clusters react. A cluster is heaped if an atom sits on top of others, or stands over 1.2 Å above one and clearly further from the slab, so an upright one counts. Any other is called flat, and can be tilted, puckered or even three-dimensional. Either may be a saddle. This method missed our own marks against measurements. In r²SCAN+rVV10, dimers' binding on metals had a median error of 47% (0.09 eV; always guessing the measured median gives 34%), too strong in 6 of 14, with the right sign in 10 of 11 changes over 0.1 eV. Lone atoms' binding, nearly all on metals, had a median error of 26% (0.53 eV; always guessing the measured median gives 15%), too strong in 21 of 26, with the right sign in 48 of 62 changes over 0.1 eV. Whether the flat cluster of six is the lower gave the observed wetting in 50 of 59 pairs, and wrongly said 'wets' in 9 and 'does not wet' in 0, while guessing that metals alone are wetted gets 50. No nitride, silica or passivated face was among these. The search can miss a form's lowest cluster, and the slab, its mesh or a sheet's cell can be too small. A search of twice the effort from another seed, on 25 random pairs whose surface mostly stays intact, ended over 0.1 eV lower for 8 of 129 structures and as much higher for 1 (by at most 1.2 eV, or 11% of that one's binding against free atoms). It found 6 forms that the first hadn't, and missed 3. With a denser mesh (and a metal one layer thicker) or a wider sheet, the binding per atom of 12 clusters of four against free atoms moved by at most 0.09 eV (2%). Heaped less flat moved by at most 0.11 eV (10% of its mean size), but for one case whose new search missed the lowest heap, by 2.0 eV."], "members": [{"member": "2 atoms", "r²SCAN+rVV10": 2.51, "PBEsol": 2.65, "rev-vdW-DF2": 2.56}, {"member": "3 atoms", "r²SCAN+rVV10": 2.32, "PBEsol": 2.6, "rev-vdW-DF2": 2.43}, {"member": "4 atoms", "r²SCAN+rVV10": 2.11, "PBEsol": 2.3, "rev-vdW-DF2": 2.15}, {"member": "5 atoms", "note": "Its own record lists doubts.", "r²SCAN+rVV10": 1.96, "PBEsol": 2.09, "rev-vdW-DF2": 1.96}, {"member": "6 atoms", "note": "Its own record lists doubts.", "r²SCAN+rVV10": 1.93, "PBEsol": 2.06, "rev-vdW-DF2": 1.92}], "agreement": {"margin": 0.04, "all methods": {"on_each_member's_sign": {"agree": 5, "disagree": 0}, "on_each_pair's_order": {"agree": 9, "disagree": 0, "too_close_to_tell": 1}}, "PBEsol against r²SCAN+rVV10": {"on_each_member's_sign": {"agree": 5, "disagree": 0}, "on_each_pair's_order": {"agree": 9, "disagree": 0, "too_close_to_tell": 1}, "mean_difference": 0.174, "mean_absolute_difference_as_percent_of_the_mean_size": 8.0, "mean_absolute_difference_in_changes_between_members_as_percent_of_their_mean_size": 23.7}, "rev-vdW-DF2 against r²SCAN+rVV10": {"on_each_member's_sign": {"agree": 5, "disagree": 0}, "on_each_pair's_order": {"agree": 9, "disagree": 0, "too_close_to_tell": 1}, "mean_difference": 0.038, "mean_absolute_difference_as_percent_of_the_mean_size": 1.9, "mean_absolute_difference_in_changes_between_members_as_percent_of_their_mean_size": 19.1}}}, {"quantity": "heaped less flat, for the whole cluster (positive if flat is lower), in eV", "methods_and_checks": ["Slab DFT in our DFT code, on the lowest flat and heaped clusters that a search with learned potentials and DFT found. Each semilocal method relaxed those, and any hybrid's or VASP's values are single points. A positive binding is a gain. One that breaks or much stretches a bond of the slab counts as reacted, and is used only where no other was found, or where most clusters react. A cluster is heaped if an atom sits on top of others, or stands over 1.2 Å above one and clearly further from the slab, so an upright one counts. Any other is called flat, and can be tilted, puckered or even three-dimensional. Either may be a saddle. This method missed our own marks against measurements. In r²SCAN+rVV10, dimers' binding on metals had a median error of 47% (0.09 eV; always guessing the measured median gives 34%), too strong in 6 of 14, with the right sign in 10 of 11 changes over 0.1 eV. Lone atoms' binding, nearly all on metals, had a median error of 26% (0.53 eV; always guessing the measured median gives 15%), too strong in 21 of 26, with the right sign in 48 of 62 changes over 0.1 eV. Whether the flat cluster of six is the lower gave the observed wetting in 50 of 59 pairs, and wrongly said 'wets' in 9 and 'does not wet' in 0, while guessing that metals alone are wetted gets 50. No nitride, silica or passivated face was among these. The search can miss a form's lowest cluster, and the slab, its mesh or a sheet's cell can be too small. A search of twice the effort from another seed, on 25 random pairs whose surface mostly stays intact, ended over 0.1 eV lower for 8 of 129 structures and as much higher for 1 (by at most 1.2 eV, or 11% of that one's binding against free atoms). It found 6 forms that the first hadn't, and missed 3. With a denser mesh (and a metal one layer thicker) or a wider sheet, the binding per atom of 12 clusters of four against free atoms moved by at most 0.09 eV (2%). Heaped less flat moved by at most 0.11 eV (10% of its mean size), but for one case whose new search missed the lowest heap, by 2.0 eV."], "members": [{"member": "3 atoms", "r²SCAN+rVV10": 0.61, "PBEsol": 0.37, "rev-vdW-DF2": 0.46}, {"member": "4 atoms", "r²SCAN+rVV10": 0.17, "PBEsol": -0.16, "rev-vdW-DF2": -0.07, "HSE06+D3(BJ)": -0.1}, {"member": "5 atoms", "note": "Its own record lists doubts.", "r²SCAN+rVV10": -0.82, "PBEsol": -0.97, "rev-vdW-DF2": -1.12}, {"member": "6 atoms", "note": "Its own record lists doubts.", "r²SCAN+rVV10": -1.01, "PBEsol": -1.41, "rev-vdW-DF2": -1.57, "HSE06+D3(BJ)": -0.44}], "agreement": {"margin": 0.05, "all methods": {"on_each_member's_sign": {"agree": 3, "disagree": 1}, "on_each_pair's_order": {"agree": 6, "disagree": 0}}, "PBEsol against r²SCAN+rVV10": {"on_each_member's_sign": {"agree": 3, "disagree": 1}, "on_each_pair's_order": {"agree": 6, "disagree": 0}, "mean_difference": -0.28, "mean_absolute_difference_as_percent_of_the_mean_size": 42.9, "mean_absolute_difference_in_changes_between_members_as_percent_of_their_mean_size": 14.4}, "rev-vdW-DF2 against r²SCAN+rVV10": {"on_each_member's_sign": {"agree": 3, "disagree": 1}, "on_each_pair's_order": {"agree": 6, "disagree": 0}, "mean_difference": -0.313, "mean_absolute_difference_as_percent_of_the_mean_size": 47.9, "mean_absolute_difference_in_changes_between_members_as_percent_of_their_mean_size": 22.1}, "HSE06+D3(BJ) against r²SCAN+rVV10": {"on_each_member's_sign": {"agree": 1, "disagree": 1}, "on_each_pair's_order": {"agree": 1, "disagree": 0}, "mean_difference": 0.15, "mean_absolute_difference_as_percent_of_the_mean_size": 71.2, "mean_absolute_difference_in_changes_between_members_as_percent_of_their_mean_size": 71.2}}}]}